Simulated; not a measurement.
{"series": "Adsorption of CO on monoclinic HfO₂(-111)", "what_changes": "how the surface is ended", "about": "These values are gathered from the members' own records, and the series may have further members that aren't given here. A pair of members is compared in the methods that have both. The methods disagree on it if two put it in opposite orders, each by more than any stated margin, and it's otherwise too close to tell if one is within that margin. Signs are counted likewise. A percentage is null where the mean size is within the margin. Agreement between methods doesn't show that they're right.", "quantities": [{"quantity": "adsorption energy, in eV", "methods_and_checks": ["Plane-wave PAW DFT, with one adsorbate in a periodic slab's cell. A learned potential proposed the poses, r²SCAN+rVV10 relaxed the best, and the other functionals took its lowest structure, which they relaxed again on metals and left as it was elsewhere, so another form may be lower in them. Each value is for the lowest structure found in which the adsorbate stays whole, counted from the clean slab and the free adsorbate, and is negative for binding. A member that reacted in every start, or in effect in its lowest structure, is missing. Reactions weren't searched for and no barrier was calculated, so a member with no remark on a lower product may be only metastable too. Members can also differ in their cell, as each one's coverage shows, and unlike surfaces in their slab's thickness and in how fully they're ended."], "members": [{"member": "bare monoclinic HfO₂(-111)", "note": "0.8 per nm²; C bonded to the surface's Hf at 2.50 Å", "r²SCAN+rVV10": -0.62, "rev-vdW-DF2": -0.54, "RPBE-D3": -0.43, "HSE06-D3": -0.58, "ωB97M-V": -0.54}, {"member": "chlorinated monoclinic HfO₂(-111), with 2.3 terminal Cl and 6.9 bridging Cl per nm²", "note": "0.8 per nm²; no bond to the surface; its class is unchecked against measurements", "r²SCAN+rVV10": -0.15, "rev-vdW-DF2": -0.14, "RPBE-D3": -0.15, "HSE06-D3": -0.19, "ωB97M-V": -0.17}, {"member": "fluorinated monoclinic HfO₂(-111), with 18.3 F per nm²", "note": "0.8 per nm²; C bonded to the surface's Hf at 2.65 Å; counted from a metastable form of the clean slab; its class is unchecked against measurements", "r²SCAN+rVV10": -0.4, "rev-vdW-DF2": -0.28, "RPBE-D3": -0.08, "HSE06-D3": -0.37, "ωB97M-V": -0.37}, {"member": "hydroxylated monoclinic HfO₂(-111), with 2.3 terminal OH and 2.3 bridging OH per nm²", "note": "0.8 per nm²; C bonded to the surface's Hf at 2.54 Å; its class is unchecked against measurements", "r²SCAN+rVV10": -0.63, "rev-vdW-DF2": -0.54, "RPBE-D3": -0.44, "HSE06-D3": -0.59, "ωB97M-V": -0.58}, {"member": "hydroxylated monoclinic HfO₂(-111), with 2.3 terminal OH, 2.3 bridging OH and 2.3 H₂O per nm²", "note": "0.8 per nm²; C bonded to the surface's Hf at 2.52 Å; its class is unchecked against measurements", "r²SCAN+rVV10": -0.51, "rev-vdW-DF2": -0.42, "RPBE-D3": -0.32, "HSE06-D3": -0.46, "ωB97M-V": -0.42}], "agreement": {"margin": 0.05, "all methods": {"on_each_member's_sign": {"agree": 5, "disagree": 0}, "on_each_pair's_order": {"agree": 7, "disagree": 1, "too_close_to_tell": 2}}, "rev-vdW-DF2 against r²SCAN+rVV10": {"on_each_member's_sign": {"agree": 5, "disagree": 0}, "on_each_pair's_order": {"agree": 9, "disagree": 0, "too_close_to_tell": 1}, "mean_difference": 0.078, "mean_absolute_difference_as_percent_of_the_mean_size": 16.9, "mean_absolute_difference_in_changes_between_members_as_percent_of_their_mean_size": 19.5}, "RPBE-D3 against r²SCAN+rVV10": {"on_each_member's_sign": {"agree": 5, "disagree": 0}, "on_each_pair's_order": {"agree": 8, "disagree": 1, "too_close_to_tell": 1}, "mean_difference": 0.178, "mean_absolute_difference_as_percent_of_the_mean_size": 38.5, "mean_absolute_difference_in_changes_between_members_as_percent_of_their_mean_size": 54.2}, "HSE06-D3 against r²SCAN+rVV10": {"on_each_member's_sign": {"agree": 5, "disagree": 0}, "on_each_pair's_order": {"agree": 9, "disagree": 0, "too_close_to_tell": 1}, "mean_difference": 0.024, "mean_absolute_difference_as_percent_of_the_mean_size": 8.7, "mean_absolute_difference_in_changes_between_members_as_percent_of_their_mean_size": 16.1}, "ωB97M-V against r²SCAN+rVV10": {"on_each_member's_sign": {"agree": 5, "disagree": 0}, "on_each_pair's_order": {"agree": 8, "disagree": 0, "too_close_to_tell": 2}, "mean_difference": 0.046, "mean_absolute_difference_as_percent_of_the_mean_size": 11.7, "mean_absolute_difference_in_changes_between_members_as_percent_of_their_mean_size": 22.9}}}]}